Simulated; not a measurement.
{"film": "amorphous In–Zn oxide (In:Zn = 1:1)", "defect": "one added O", "series": "Added O atoms in amorphous In–Zn oxide (In:Zn = 1:1), from site to site", "method": "Plane-wave PAW DFT in our DFT code, at the one k-point (¼, ¼, ¼) and at the film's own fixed lattice. r²SCAN found the structures, with the middle of a smooth cutoff at 330 eV in the searches and then at 540 eV. HSE06, DD-PBE0 and HISS are single points at those structures, at 510 eV. DD-PBE0 has 1/ε∞ = 0.248 of exact exchange, by the film's calculated ε∞, and HISS is a double range-separated hybrid. An even number of electrons was relaxed without spin, and then tested for a lower magnetic state in r²SCAN, but in the hybrids only at a peroxide's saddles with a narrow gap. \"HSE06, relaxed\" is no single point, but has each structure converged again in HSE06. At each charge DFT relaxed starting structures about the site. Where a first round of those gave a form of the wanted sort, with an even number of electrons, a learned potential proposed more. The lowest form of that sort was taken, which needn't be the lowest in the cell. Where hops were searched, it then settled, step by step, into any lower minimum that it reaches with its charge kept, either over less than 0.2 eV or, if that minimum is no hop away, by a way no higher than its lowest hop. The film wasn't annealed about it. At −2 the added O is an oxide ion like the rest, and is taken to be the one that is left over when all O are matched to the perfect film's sites by the least movement. At 0 two O are bonded, as a peroxide. The first starts lay within about 3.5 Å of the chosen O, and were followed wherever they relaxed to. The charge −1, which has one hole within 4.2 Å of the added O, was searched from their forms. A single hole counts as trapped if two atoms have at least 0.45 of its spin in r²SCAN, by Hirshfeld's moments. r²SCAN tends to spread a hole, and to distort the film too little about it. It may find none where a hybrid would, and the hybrids' single points may bind one too weakly. That, or a missed form, would make the correlation energy U too low. So a hole was also relaxed in HSE06 directly, with the metals pushed back from one O near the defect, and the spin set there. It began from r²SCAN's lowest minimum, or from the form with no hole, and r²SCAN's starts may include its result. In \"HSE06, relaxed\", levels and comparisons between sites take the lower of the two forms, unless that hole went over 4.2 Å away. Where it's over 0.1 eV the lower, those comparisons leave out the other methods' values that involve this charge, as a film's means always do. They leave out those values in every method where HSE06's hole didn't stay at the defect, and r²SCAN's lies over 0.2 eV above one that spread or went elsewhere. A hop moves the defect by over 1.5 Å, or changes which anions are bonded to each other. It keeps its charge all the way, and in r²SCAN has a barrier back of at least 0.15 eV. Ways on which the charge leaves for a band weren't aimed at, and don't count. An oxide ion often moves by pushing on the next, so any O within 3 Å of it may make that move. But where the spare's own place moves no more than 1.5 Å, it's called a rearrangement, and isn't ranked among the ion's hops. A peroxide's paths were searched without spin, so a lower one on which its two holes part would be missed. A hop's barrier is r²SCAN's highest saddle over the start, with no zero-point energy or correction for images. Where it has several, those within 0.1 eV of that one were tested too, and some lower ones, as where its prefactor is large. So was every saddle at which a peroxide's bond is over 1.6 Å long, or shared with a third O, as the hybrids raise those. Its rate adds the waiting time over any of them that lengthens the wait by a quarter or more in some method. An untested one may still be the slowest. A rate is along that one way, and counts no time in any minimum but the start. A hop's end may fall further. A single hop may be undone, so these aren't the activation energies of diffusion. Climbing-image nudged elastic bands (NEBs) ran towards the likeliest neighbouring minima. A saddle was sought at each hump, and any that converged was relaxed down both sides, until saddles, or NEBs with no hump, joined the two ends, or a few rounds had run. The lowest hops found are given, with each sort of end in turn. Rates are from harmonic transition-state theory with quantum modes and no thermal expansion, times Skodje and Truhlar's tunnelling factor for a parabolic barrier. A prefactor is one saddle's rate divided by exp(−barrier/kT), so it includes the zero-point energy, which the barrier leaves out. Every method's rate has r²SCAN's prefactor, in which any other mode within 15 cm⁻¹ of zero counts as 15. The modes are the whole cell's, at the lower cutoff. Structures and charges are r²SCAN's. A way that was still unjoined after a few rounds of NEBs was dropped, unless those put it under every joined hop, in which case more were run. In, Ga and Zn count as bonded to O, F or N within 2.65, 2.35 and 2.5 Å, and to Cl within 0.35 more. Two anions are bonded within 2.1 Å, or 2.3 with Cl. A metal's count of O leaves out an added O₂. Its bond to O is broken or made if it passes that length by 0.15 Å on both sides.", "film's_making": "The film is modelled by 7 cubic, periodic and stoichiometric cells of 162 atoms, with no surface and no hydrogen of their own. A learned potential cooled each from a melt, at 10 K/ps from 1,900 to 700 K, at no pressure. 5 more of this film's cells were dropped for beginning to crystallise. r²SCAN relaxed the cells to zero pressure, though a cube keeps a shear stress of about 1 GPa, and aged them: it put a vacancy (neutral, and +2) or a proton at each O, or a hydride beside each metal atom, relaxed, undid that and relaxed again, and kept any form that was over 0.04 eV lower with no O–O or metal–metal bond. A wider search can still find lower ones. A sputtered or ALD film isn't made so, and its structure may differ.", "known_errors": "At 14 sites of seven such defects in two compositions, r²SCAN's search was repeated with about twice the starts and paths. Two, of F and Cl in an O's place, found lower starts and hadn't ended. Of the others' 14 lowest barriers, eight stayed within 0.05 eV, and six fell, by 3 to 23%, so a lower hop is often missed. Converged again in cells four times as large, in r²SCAN at the lower cutoff, 13 barriers moved by 0.06 eV (root mean square; 4% of their mean), and one of them by about 20%. Another, which moves 26 atoms, didn't converge there. At the same structures, 94 r²SCAN barriers, none of them O₂'s, differed in VASP by 0.05 eV (root mean square; 4% of their mean), and the oxide ion's by 9%. Against the RPA at the same structures, 131 barriers of F, Cl, N₂ and the oxide ion differed by 8% in r²SCAN, 4% in HSE06, 5% in DD-PBE0 and 14% in HISS (root mean squares, over their mean of 1.3 eV). But 31 of a peroxide were on average 5% under the RPA's in r²SCAN, and 28% over it in HSE06, 33% in DD-PBE0 and 55% in HISS. These defects' prefactors weren't tested, and nor was the harmonic approximation.", "lab_check": "We know of no measured barrier or rate that is surely this defect's, so these values are unchecked.", "cell": {"atoms": "In36 Zn36 O90", "side_Å": 12.81, "film's_density_g/cm³": 6.32}, "site": "cell 7, site 131, an O that was chosen at random, apart from its cell's others", "charges": [{"charge": "−2", "start": {"it_is": "an oxide ion", "its_anions": [{"atom": "O", "its_metals_(and_how_many_O_each_has)": "Zn at 1.98 Å (5 O), In at 2.02 Å (5 O), In at 2.19 Å (6 O)", "Bader_charge_e": -1.27}]}, "other_charges'_lowest_forms,_with_electrons_at_the_conduction_edge": {"0": {"away_Å": 4.1, "over_this_start,_with_that_move_but_no_barrier_eV": {"r²SCAN": 0.45, "HSE06": 0.76, "DD-PBE0": 1.35, "HISS": 1.67}}, "−1": {"away_Å": 2.6, "over_this_start,_with_that_move_but_no_barrier_eV": {"r²SCAN": 0.54, "HSE06": 1.01, "DD-PBE0": 1.31, "HISS": 1.52, "HSE06, relaxed": 0.94}}}, "search": "22 relaxations at neighbouring places, 22 NEBs and 16 saddles, some of which may be the same", "hops": [{"hop": "the spare oxide ion moves on", "the_spare's_place_moves,_whichever_O_takes_it,_by_Å": 3.28, "saddles_on_the_way": 1, "film's_change": {"furthest_move": "O by 1.73 Å", "move_over_0.5_Å": "5 O, 1 Zn and 1 In", "bonds_broken": "5 In–O and 3 Zn–O", "bonds_made": "5 In–O and 1 Zn–O"}, "saddle": {"its_unstable_mode_moves_most": "O", "moving_O's_metals": "Zn at 1.85 Å (4 O), Zn at 1.90 Å (4 O), In at 2.15 Å (6 O)", "atoms_within_3.5_Å_of_the_moving_O_xyz": "O 0.00 0.00 0.00; Zn 1.03 -0.30 -1.51; Zn -1.79 -0.59 -0.23; In -0.58 1.22 1.67; O -2.00 1.54 0.02; O -1.29 -0.73 2.22; O 2.69 0.55 -0.47; In -0.64 2.29 -1.68; O 1.18 0.31 2.67; O 1.18 1.29 -2.56; Zn 2.64 0.74 1.46; In 0.52 -1.76 2.62; O 1.73 -2.08 -1.83; O -2.36 -0.75 -2.17; O 1.45 -2.88 1.03", "imaginary_wavenumber_cm⁻¹": 106}, "end": {"it_is": "an oxide ion", "its_anions": [{"atom": "O", "its_metals_(and_how_many_O_each_has)": "Zn at 1.90 Å (4 O), Zn at 1.91 Å (4 O), In at 2.24 Å (6 O), In at 2.44 Å (6 O)", "Bader_charge_e": -1.27}]}, "end_over_the_start_eV": {"r²SCAN": 0.69, "HSE06": 0.76, "DD-PBE0": 0.75, "HISS": 0.88, "HSE06, relaxed": 0.76}, "barrier_eV": {"r²SCAN": 0.89, "HSE06": 0.97, "DD-PBE0": 0.97, "HISS": 1.14, "HSE06, relaxed": 0.96}, "barrier's_range_across_methods": {"eV": 0.25, "percent_of_their_mean": 26}, "zero-point_change_eV": -0.08, "rates": {"100 °C": {"prefactor_THz": 7000.0, "log10_of_the_rate_per_second": {"r²SCAN": 3.9, "HSE06": 2.8, "DD-PBE0": 2.8, "HISS": 0.4, "HSE06, relaxed": 2.9}, "range_in_decades": 3.4}, "250 °C": {"prefactor_THz": 5600.0, "log10_of_the_rate_per_second": {"r²SCAN": 7.2, "HSE06": 6.4, "DD-PBE0": 6.4, "HISS": 4.8, "HSE06, relaxed": 6.5}, "range_in_decades": 2.4}, "400 °C": {"prefactor_THz": 5200.0, "log10_of_the_rate_per_second": {"r²SCAN": 9.1, "HSE06": 8.5, "DD-PBE0": 8.5, "HISS": 7.2, "HSE06, relaxed": 8.6}, "range_in_decades": 1.9}}, "notes": ["Its prefactor is unusually large, as the modes are much softer at the saddle. The harmonic rate may be too high."]}, {"hop": "the spare oxide ion moves on", "the_spare's_place_moves,_whichever_O_takes_it,_by_Å": 4.48, "saddles_on_the_way": 1, "film's_change": {"furthest_move": "O by 2.34 Å", "move_over_0.5_Å": "8 O and 1 In", "bonds_broken": "4 In–O and 3 Zn–O", "bonds_made": "5 In–O and 2 Zn–O"}, "saddle": {"its_unstable_mode_moves_most": "O", "moving_O's_metals": "Zn at 1.89 Å (4 O), In at 2.06 Å (5 O), In at 2.09 Å (6 O)", "atoms_within_3.5_Å_of_the_moving_O_xyz": "O 0.00 0.00 0.00; Zn 0.63 1.76 -0.27; In 1.30 -1.42 -0.71; In -1.32 -0.85 1.37; Zn -1.51 -0.91 -1.79; O 0.32 -1.03 -2.50; O -0.29 -2.64 0.61; O 2.00 1.25 1.38; O -2.81 -0.40 -0.17; O -1.74 1.33 1.84; Zn -2.37 1.56 -0.36; Zn 1.05 0.41 2.83; O -0.93 2.87 -0.73; O -1.95 0.92 -2.43; O 0.08 -1.30 3.04; O 3.06 -0.33 -1.55", "imaginary_wavenumber_cm⁻¹": 36}, "end": {"it_is": "an oxide ion", "its_anions": [{"atom": "O", "its_metals_(and_how_many_O_each_has)": "Zn at 1.87 Å (3 O), Zn at 2.03 Å (4 O), In at 2.11 Å (6 O), In at 2.19 Å (6 O)", "Bader_charge_e": -1.28}]}, "end_over_the_start_eV": {"r²SCAN": 0.1, "HSE06": 0.2, "DD-PBE0": 0.2, "HISS": 0.29}, "barrier_eV": {"r²SCAN": 1.0, "HSE06": 1.04, "DD-PBE0": 1.04, "HISS": 1.13}, "barrier's_range_across_methods": {"eV": 0.13, "percent_of_their_mean": 12}, "zero-point_change_eV": -0.05, "rates": {"100 °C": {"prefactor_THz": 330.0, "log10_of_the_rate_per_second": {"r²SCAN": 1.0, "HSE06": 0.4, "DD-PBE0": 0.4, "HISS": -0.7}, "range_in_decades": 1.7}, "250 °C": {"prefactor_THz": 300.0, "log10_of_the_rate_per_second": {"r²SCAN": 4.8, "HSE06": 4.4, "DD-PBE0": 4.4, "HISS": 3.6}, "range_in_decades": 1.2}, "400 °C": {"prefactor_THz": 290.0, "log10_of_the_rate_per_second": {"r²SCAN": 7.0, "HSE06": 6.7, "DD-PBE0": 6.6, "HISS": 6.0}, "range_in_decades": 1.0}}, "notes": ["At the saddle, a run in relaxed HSE06 failed.", "At the end, relaxing in HSE06 led to another structure, with a move of 0.6 Å, so that has no value."]}], "barriers_of_the_other_hops_that_were_found,_in_r²SCAN_at_the_lower_cutoff_eV": [1.19, 1.2, 1.34, 1.47, 1.86], "notes": ["In r²SCAN, HSE06 and relaxed HSE06, another charge's lowest form lies under the top of every hop that was found, so it may sooner change its charge. Doing so in place may take more."]}, {"charge": "0", "start": {"it_is": "a peroxide ion", "bonds": ["O–O at 1.470 Å"], "its_anions": [{"atom": "O", "its_metals_(and_how_many_O_each_has)": "Zn at 2.02 Å (4 O), In at 2.24 Å (6 O)", "Bader_charge_e": -0.72}, {"atom": "O", "its_metals_(and_how_many_O_each_has)": "In at 2.19 Å (6 O), In at 2.32 Å (6 O)", "Bader_charge_e": -0.7}]}, "other_charges'_lowest_forms,_with_electrons_at_the_conduction_edge": {"−1": {"away_Å": 1.8, "over_this_start,_with_that_move_but_no_barrier_eV": {"r²SCAN": 0.09, "HSE06": 0.25, "DD-PBE0": -0.04, "HISS": -0.14}}, "−2": {"away_Å": 4.1, "over_this_start,_with_that_move_but_no_barrier_eV": {"r²SCAN": -0.45, "HSE06": -0.76, "DD-PBE0": -1.35, "HISS": -1.67}}}, "search": "36 relaxations at neighbouring places, 16 NEBs and 17 saddles, some of which may be the same", "hops": [{"hop": "the O–O bond passes to another pair of O", "saddles_on_the_way": 2, "film's_change": {"furthest_move": "O by 2.71 Å", "move_over_0.5_Å": "4 O, 1 Zn and 1 In", "bonds_broken": "3 In–O and 3 Zn–O", "bonds_made": "4 In–O and 1 Zn–O"}, "saddle": {"its_unstable_mode_moves_most": "O", "bonds": ["O–O at 2.042 Å", "O–O at 1.905 Å"], "its_anions": [{"atom": "O", "its_metals_(and_how_many_O_each_has)": "Zn at 2.05 Å (4 O), Zn at 2.06 Å (4 O), In at 2.21 Å (6 O)", "Bader_charge_e": -1.09}, {"atom": "O", "its_metals_(and_how_many_O_each_has)": "Zn at 2.16 Å (4 O), In at 2.22 Å (5 O), In at 2.31 Å (6 O), Zn at 2.49 Å (5 O)", "Bader_charge_e": -1.0}, {"atom": "O", "its_metals_(and_how_many_O_each_has)": "Zn at 2.04 Å (5 O), In at 2.27 Å (6 O), In at 2.30 Å (6 O)", "Bader_charge_e": -0.69}], "moving_O's_metals": "Zn at 2.04 Å (5 O), In at 2.27 Å (6 O), In at 2.30 Å (6 O)", "atoms_within_3.5_Å_of_the_moving_O_xyz": "O 0.00 0.00 0.00; O -0.56 1.76 -0.47; Zn 1.72 1.06 0.24; O 0.46 -1.98 0.20; In -1.55 0.05 -1.67; In -1.34 -0.75 1.72; O 0.30 -1.06 -2.47; O -0.46 1.18 2.41; Zn 1.69 -1.32 1.70; O -2.72 -0.82 0.04; O 2.57 0.80 -1.45; Zn -0.32 -2.67 -1.58; O 2.39 0.46 2.02; Zn -1.13 2.63 1.43; O 0.23 -1.76 2.88", "imaginary_wavenumber_cm⁻¹": 308}, "end": {"it_is": "a peroxide ion", "bonds": ["O–O at 1.473 Å"], "its_anions": [{"atom": "O", "its_metals_(and_how_many_O_each_has)": "Zn at 2.03 Å (4 O), In at 2.13 Å (5 O), In at 2.43 Å (5 O)", "Bader_charge_e": -0.74}, {"atom": "O", "its_metals_(and_how_many_O_each_has)": "Zn at 2.06 Å (4 O), In at 2.18 Å (5 O)", "Bader_charge_e": -0.67}]}, "end_over_the_start_eV": {"r²SCAN": 0.64, "HSE06": 0.64, "DD-PBE0": 0.64, "HISS": 0.56}, "barrier_eV": {"r²SCAN": 1.19, "HSE06": 1.67, "DD-PBE0": 1.68, "HISS": 2.0}, "barrier's_range_across_methods": {"eV": 0.81, "percent_of_their_mean": 50}, "zero-point_change_eV": -0.03, "rates": {"100 °C": {"prefactor_THz": 8.8, "log10_of_the_rate_per_second": {"r²SCAN": -3.1, "HSE06": -9.6, "DD-PBE0": -9.8, "HISS": -14.0}, "range_in_decades": 10.9}, "250 °C": {"prefactor_THz": 7.7, "log10_of_the_rate_per_second": {"r²SCAN": 1.4, "HSE06": -3.2, "DD-PBE0": -3.3, "HISS": -6.3}, "range_in_decades": 7.8}, "400 °C": {"prefactor_THz": 7.2, "log10_of_the_rate_per_second": {"r²SCAN": 4.0, "HSE06": 0.4, "DD-PBE0": 0.3, "HISS": -2.1}, "range_in_decades": 6.1}}}], "barriers_of_the_other_hops_that_were_found,_in_r²SCAN_at_the_lower_cutoff_eV": [1.67, 1.71, 1.9, 2.21, 2.34], "notes": ["In r²SCAN, HSE06, DD-PBE0 and HISS, another charge's lowest form lies under the top of every hop that was found, so it may sooner change its charge in a film that has free electrons. Doing so in place may take more.", "At the start, relaxing in HSE06 led to another structure, with a move of 0.7 Å, so that has no value."]}], "note_on_the_runs": "A run of rough relaxations has up to four, with the time of all and the steps of the longest.", "run_times": ["rough r²SCAN relaxations of a search, in our DFT code, 15 runs (163 atoms): 442 to 3,370 s each on 4 vCPUs (AMD EPYC, Intel Xeon).", "rough r²SCAN bands, with their saddles and descents, in our DFT code, 38 runs (163 atoms): 172 to 5,359 s each on 4 vCPUs (AMD EPYC, Intel Xeon).", "r²SCAN saddle search and single point, in our DFT code, 3 runs (163 atoms): 300 to 352 s each on 8 vCPUs (AMD EPYC, Intel Xeon).", "single points in HSE06, DD-PBE0, HISS, with the search for lower states, in our DFT code, 6 runs (163 atoms): 37 to 48 s each on one H100.", "HSE06 saddle search and single point, in our DFT code, 2 runs (163 atoms): 30 s each on one H100.", "r²SCAN relaxation and single point, in our DFT code, 3 runs (163 atoms): 148 to 330 s each on 8 vCPUs (AMD EPYC, Intel Xeon).", "HSE06 relaxation and single point, in our DFT code, 3 runs (163 atoms): 27 to 30 s each on one H100.", "the whole cell's rough r²SCAN force constants, by finite differences, in our DFT code, 5 runs (163 atoms): 166 to 245 s each on one H100."]}